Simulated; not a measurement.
{"title": "Diffusion of Li through NbO-type WN, as an interstitial", "series": ["Guests in NbO-type WN, between the sites", "Li in conducting nitrides, between the sites"], "method": "Plane-wave PAW DFT in our DFT code, in a neutral periodic cell of the ideal crystal, of fixed size, at 0 K, with no zero-point energy or spin–orbit coupling. The learned potentials PET-MAD-S 1.6 and PET-OMat-S 1.0 proposed starting structures, and give none of the values. r²SCAN relaxed them with quicker settings: a 2×2×2 k-mesh, a smearing of 0.2 eV, coarser grids, larger cores for a host's late metals, and plane waves that fade out around 390 eV. r²SCAN's energies are single points at those structures, on a 6×6×6 mesh (interpolated from a coarser one) with that cutoff at 510 eV and a search for lower electronic and magnetic states, and are extrapolated from a smearing of 0.1 eV to none. PBEsol, RPBE and optB86b-vdW gave single points on the coarse mesh, with spin only where r²SCAN has moments and with those structures stretched to each one's own lattice, and take r²SCAN's correction for the mesh.", "search": "As the barrier was high, each potential first led a narrow search of its own. Since a low form had been set aside, a wider search let a displaced atom go about 5.8 Å from the guest, in place of 4.7. That one isn't kept. In the one that is, the potential found 12 forms and tried 50 paths between them. Over all the searches, r²SCAN made 58 relaxations, screened the saddles that could matter by single points, and made 14 climbing-image elastic bands, from bent starts. No saddle's vibrations were calculated. The search lets the guest push out a host atom that stays near, but adds no other defect to the ideal crystal. This is diffusion through the perfect lattice, while in a real film grain boundaries are often much faster.", "definitions": "The migration barrier is the highest saddle of the lowest path found on which the guest can travel without end, over the defect's lowest form. The highest saddle over the guest's own element is the solution energy plus the barrier. The guest comes from body-centred cubic Li. A relaxation volume is by how much the defect would swell a free crystal, and directions are on the conventional cell's three axes.", "known_errors": "Interstitials' barriers in compounds haven't been checked against measurements. In tests, a final mesh 1.6 times as dense moved 9 barriers by 0.01 eV on average (0.4% of their size, and 0.03 eV at most), and 21 vacancies' formation energies by 0.03 eV on average (1.4% of their size, and 0.13 eV at most). Cells of twice the size moved 14 barriers by 0.09 eV on average (3.0% of their size, and 0.39 eV at most), and 12 vacancies' formation energies by 0.07 eV on average (2.3% of their size, and 0.29 eV at most). VASP in our DFT code's place moved 7 barriers by 0.01 eV on average (0.3% of their size, and 0.02 eV at most), and 4 vacancies' formation energies by 0.01 eV on average (0.3% of their size, and 0.02 eV at most). The search can miss a lower path or form. Of 53 routes that a test searched again, twice as hard and with other potentials, 4 ended with a saddle or a resting form over 0.1 eV lower, and 2 with one that much higher, by up to 23% of the barrier. ", "host": {"name": "NbO-type WN", "structure": "NbO type, which is rock salt with ordered vacancies on a quarter of both sites", "space_group": "Pm-3m (221)", "r²SCAN lattice constants, Å": [4.101, 4.101, 4.101], "r²SCAN bulk modulus, GPa": 371, "supercell": "96 sites, at least 11.6 Å from their images", "formation energy, eV per atom": {"r²SCAN": -0.48, "PBEsol": -0.55, "RPBE": -0.24, "optB86b-vdW": -0.54}, "r²SCAN mean Bader charges, e": {"W": 1.51, "N": -1.51}, "r²SCAN chemical potentials, in eV from the pure elements'": {"W-rich": {"W": 0.0, "N": -0.96}, "N-rich": {"W": -0.96, "N": 0.0}}}, "values": {"migration barrier, eV": {"r²SCAN": 7.1, "PBEsol": 7.18, "RPBE": 6.83, "optB86b-vdW": 7.05}, "solution energy, eV": {"r²SCAN": -1.85, "PBEsol": -1.87, "RPBE": -1.55, "optB86b-vdW": -1.87}, "highest saddle over the guest's own element, eV": {"r²SCAN": 5.26, "PBEsol": 5.31, "RPBE": 5.28, "optB86b-vdW": 5.18}, "directions": "That barrier is for travel in all three dimensions.", "agreement": "r²SCAN, PBEsol, RPBE and optB86b-vdW put the migration barrier from 6.83 to 7.18 eV, a spread of 5% of r²SCAN's value."}, "rates": {"about": "Each is log₁₀ of a rate in s⁻¹, as ν exp(−E/kT) with that functional's energy. ν is 20 THz, the frequency in a sine-shaped well of the limiting hop's r²SCAN height, length and mass. That leaves out the entropy and the number of equivalent hops, which can add two or more decades, and an error of 0.1 eV is 0.75 decades at 400 °C.", "one interstitial's passages over the highest saddle": {"100 °C": {"r²SCAN": -82.6, "PBEsol": -83.6, "RPBE": -79.0, "optB86b-vdW": -81.9}, "400 °C": {"r²SCAN": -39.9, "PBEsol": -40.4, "RPBE": -37.8, "optB86b-vdW": -39.5}, "800 °C": {"r²SCAN": -20.1, "PBEsol": -20.4, "RPBE": -18.8, "optB86b-vdW": -19.8}}}, "the lowest form, in r²SCAN": {"form": "The guest lies off the sites, 2.05 Å from the nearest.", "guest's nearest atoms' distances, Å": {"N": [2.04, 2.04, 2.04, 2.04, 2.04, 2.04]}, "guest's Bader charge, e": 0.87, "guest's Bader volume, Å³": 2.4, "guest's moment, μB": 0.0, "relaxation volume, Å³": 2.3, "atoms around the guest (x y z from it, Å)": "N 0.00 -2.04 0.00; N 0.00 0.00 -2.04; N 2.04 0.00 0.00; N -2.04 0.00 0.00; N 0.00 2.04 0.00; N 0.00 0.00 2.04; W 2.07 0.00 -2.07; W 0.00 2.07 2.07; W -2.07 0.00 -2.07; W 0.00 -2.07 2.07; W 0.00 -2.07 -2.07; W -2.07 0.00 2.07; W 2.07 -2.07 0.00; W 2.07 0.00 2.07; W -2.07 -2.07 0.00; W 2.07 2.07 0.00; W 0.00 2.08 -2.07; W -2.07 2.07 0.00"}, "the highest saddle, in r²SCAN": {"on a hop in which": "the guest moves 3.55 Å", "guest's nearest atoms' distances, Å": {"W": [2.03, 2.04, 2.04], "N": [2.12, 2.12, 2.14]}, "guest's Bader charge, e": 0.77, "guest's Bader volume, Å³": 2.1, "guest's moment, μB": 0.0, "relaxation volume, Å³": 7.8, "atoms around the guest (x y z from it, Å)": "W 0.69 0.69 1.78; W 0.68 -1.78 -0.71; W -1.79 0.68 -0.71; N 0.56 -1.46 1.44; N -1.46 0.56 1.44; N -1.46 -1.46 -0.58; W 2.57 0.54 -0.56; W 0.54 2.57 -0.56; W 0.54 0.55 -2.59; N 2.64 0.55 1.52; N 0.55 2.64 1.52; N 2.63 -1.54 -0.57; N -1.54 2.64 -0.57; N 0.55 -1.54 -2.66; N -1.54 0.55 -2.66"}, "path": {"about": "Energies here are r²SCAN's with the quicker settings, over form A, which is the lowest with the final ones. These hops can be repeated without end, and each round advances the guest by 2.37 Å along [1 1 1] on average.", "forms": {"A": {"energy, eV": 0.0, "form": "The guest lies off the sites, 2.05 Å from the nearest."}, "B": {"energy, eV": 6.44, "form": "The guest lies off the sites, 2.05 Å from the nearest."}}, "hops": [{"from": "A", "to": "B", "in which": "the guest moves 3.55 Å", "top, eV": 7.16}, {"from": "B", "to": "A", "in which": "the guest moves 3.55 Å", "top, eV": 7.16}]}, "run_times": ["r²SCAN relaxation of the perfect supercell, in our DFT code (96 atoms): 46 s on 16 vCPUs (AMD EPYC).", "r²SCAN single points at the full cutoff, on the fine mesh with a search for lower electronic states, and on the coarse mesh, in our DFT code, 3 runs (96 to 97 atoms): 579 to 1,747 s each on 16 vCPUs (AMD EPYC, Intel Xeon).", "single points in PBEsol, RPBE, optB86b-vdW, in our DFT code, 2 runs (96 to 97 atoms): 85 to 1,225 s each on 8 vCPUs (AMD EPYC, Intel Xeon).", "relaxations of a reference crystal or molecule in each functional, in our DFT code, 8 runs (1 to 6 atoms): 4 to 14 s each on 8 vCPUs (AMD EPYC).", "a search for forms and paths with the learned potential PET-OMat-S 1.0, which only proposes structures, 2 runs (97 atoms): 591 to 992 s each on 8 vCPUs (AMD EPYC).", "a stretch of the search for the lowest path, which is many r²SCAN relaxations and elastic bands, in our DFT code, 5 runs (97 atoms): 4 to 3,164 s each on 16 vCPUs (AMD EPYC, AMD EPYC 9755, Intel Xeon).", "a search for forms and paths with the learned potential PET-MAD-S 1.6, which only proposes structures (97 atoms): 1,929 s on 8 vCPUs (AMD EPYC)."]}